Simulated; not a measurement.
{"property": "how strain changes a point defect's energies", "host": "β-Ga2O3", "formula": "Ga2O3", "defect": "Ca on a site of Ga paired with Zn on a site of Ga", "symbol": "Ca_Ga–Zn_Ga", "method": "Plane-wave PAW DFT, in a supercell of 170 sites with one k-point away from Γ, Gaussian smearing of 0.01 eV and no symmetry, at 0 K and without vibrations, dispersion or spin–orbit coupling. Each charge starts from its own lowest site, structure and spin, which a search of many sites, rebonded shapes and random moves had found in r²SCAN and HSE06, without strain and with an older build. HSE06 relaxed the atoms to 0.005 eV/Å without strain, and to 0.01 at each strain of the series. DD-r²SCAN and r²SCAN each moved the atoms again, without strain. Each method has its own lattice and elastic constants, and its cutoff's middle is 510 eV in HSE06, 570 eV in DD-r²SCAN and 570 eV in r²SCAN. DD-r²SCAN is a dielectric-dependent global hybrid on r²SCAN, whose 26.5% of exact exchange is the inverse of r²SCAN's optical permittivity. G₀W₀ gives only the slope of the host's gap, on r²SCAN's orbitals and lattice and among 4×2×2 k-points, and warned that its gap or screening isn't converged. Each relaxed cell was searched for lower electronic states, with an open shell's net spin held. A strained one starts from the unstrained structure and magnetic order, so another form may come lower under strain. Dipoles come from the stress less the perfect supercell's, averaged over the defect's own symmetry. Charged formation energies have Kumagai and Oba's correction, with r²SCAN's static permittivity and its slope in the strain. Their dipoles take the band edge's own slope, in place of the program's estimated offset.", "known_error": "Against measurements, and as a share of their mean size, HSE06 missed the volumes of 12 dopants in Si, Ge, GaAs and diamond by 20% on average, the pressure shifts of 16 levels in Si, Ge, GaAs and InP by 19%, and the traceless dipoles of 6 defects in Si and diamond by 26%, with every clear sign right. Most of those levels' shifts are largely the band's own. No other host was checked, and so no oxide or nitride.", "definitions": "Strain and stress are positive in tension. The conventional cell's a lies along x and its b in the plane of x and y, and tensors are listed as xx, yy, zz, yz, xz and xy. The elastic dipole is minus the formation energy's slope in the strain, with the atoms' chemical potentials fixed. The relaxation volume is that energy's slope in the pressure, where 1 Å³ is 6.24 meV/GPa. It's the crystal's change of volume at a fixed number of sites. An atom's listed neighbours are only its nearest, and may leave out bonds that are over about a tenth longer. A charged defect's values depend on where its electrons go, and have the Fermi level tied to the valence band's top unless they name the conduction band. Where a strain splits either edge, dipoles and slopes take its mean, while the series takes the highest valence state and the lowest conduction one. Under biaxial strain the crystal is a film on the named plane with a free face, and under uniaxial stress a bar along the named direction with free sides, both by linear elasticity. The values hold only for the printed form and its copies under the host's symmetry. Any form on an unlike site or along an unlike bond wasn't strained, though it can lie close in energy and have slopes of the other sign.", "notes": ["At the charge -2: In the search this pair lay above its separated parts at every Fermi level, so it isn't bound, and would last only while they can't move.", "By the search it can also take the charge 0 and +1, at which it wasn't strained.", "All the methods share a supercell and k-point that needn't have the host's symmetry. Where an unpaired electron has nearly equal orbitals to choose from, that can pick one or turn the dipole."], "host_crystal": {"space_group": "C2/m", "a_b_c_Å": {"HSE06": [12.279, 3.042, 5.808], "DD-r²SCAN": [12.163, 3.017, 5.77], "r²SCAN": [12.256, 3.04, 5.809]}, "β_in_HSE06_degrees": 103.8, "volume_per_atom_Å3": {"HSE06": 10.53, "DD-r²SCAN": 10.28, "r²SCAN": 10.51}, "bulk_modulus_GPa": {"HSE06": 181, "DD-r²SCAN": 197, "r²SCAN": 181}, "elastic_constants_in_HSE06_GPa": {"C11": 246, "C12": 127, "C13": 135, "C15": -19, "C22": 357, "C23": 81, "C25": 14, "C33": 358, "C35": 8, "C44": 52, "C46": 18, "C55": 76, "C66": 99}, "band_gap_eV": {"HSE06": 4.19, "DD-r²SCAN": 5.74, "r²SCAN": 3.02}, "gap_under_pressure_meV_per_GPa": {"HSE06": 46.3, "DD-r²SCAN": 44.7, "r²SCAN": 45.0, "G₀W₀": 53.8}, "dipole_to_add_per_unit_charge_for_the_conduction_band_in_HSE06_eV": [8.4, 7.8, 9.0, 0.0, -0.6, 0.0]}, "states": [{"charge": -1, "net_spin_μB": 1, "structure_in_HSE06": {"point_group_within_0.04_Å": "1", "in_words": "One Ca has 6 O at 2.18 to 2.32 Å and 2 Ga at 3.10 to 3.11 Å, and lies on a site of Ga, which in the perfect crystal has 6 neighbours at a mean 2.00 Å. One Zn has 4 O at 1.88 to 1.97 Å, and lies 0.23 Å from a site of Ga, which in the perfect crystal has 4 neighbours at a mean 1.84 Å. The host's other largest moves are O by 0.35 Å and O by 0.31 Å. The largest moments, in μB, are 0.76 on O.", "nearest_atoms_Å": ["Zn -1.56 -0.82 -0.27", "Ca 1.55 0.82 0.27", "O -1.90 -0.69 -2.12", "O -2.83 -0.69 1.16", "O -0.36 -2.28 0.07", "O -0.68 0.90 0.09", "O 1.97 2.62 -0.90", "O 2.01 -0.96 -0.90", "O 3.59 0.84 1.18", "O 1.40 -0.85 1.85", "O 1.39 2.53 1.83", "Ga 1.52 -2.27 0.37", "Ga 1.52 3.93 0.37"]}, "Bader_charges_and_volumes_in_HSE06": "Ca +1.58 e and 10.4 Å³; Zn +1.35 e and 9.9 Å³; the perfect host's Ga +2.01 e and 7.7 Å³; the perfect host's O -1.34 e and 12.4 Å³", "elastic_dipole_eV": {"HSE06": [18.5, 21.2, 13.9, -0.1, -0.3, -1.0], "DD-r²SCAN": [18.9, 22.5, 16.0, -0.2, -0.4, -1.1], "r²SCAN": [18.0, 20.4, 12.6, -0.1, -0.6, -1.0]}, "relaxation_volume_Å3": {"HSE06": 16.0, "DD-r²SCAN": 15.5, "r²SCAN": 15.3}, "relaxation_volume_with_the_Fermi_level_at_the_conduction_band_Å3": {"HSE06": 8.5, "DD-r²SCAN": 8.4, "r²SCAN": 8.0}, "slopes_of_the_formation_energy": {"meV_per_%_of_biaxial_strain": {"(0 0 1)": {"HSE06": -313, "DD-r²SCAN": -313, "r²SCAN": -304}}, "meV_per_%_of_strain_under_uniaxial_stress": {"[1 0 0]": {"HSE06": -77, "DD-r²SCAN": -70, "r²SCAN": -77}}}}, {"charge": -2, "net_spin_μB": 0, "structure_in_HSE06": {"point_group_within_0.1_Å": "m", "in_words": "One Zn has 4 O at 1.93 to 1.94 Å, and lies on a site of Ga, which in the perfect crystal has 4 neighbours at a mean 1.84 Å. One Ca has 6 O at 2.18 to 2.33 Å and 2 Ga at 3.09 Å, and lies on a site of Ga, which in the perfect crystal has 6 neighbours at a mean 2.00 Å. The host's other largest moves are O by 0.33 Å and O by 0.32 Å.", "nearest_atoms_Å": ["Zn 1.61 0.00 -0.24", "Ca -1.62 0.00 0.24", "O 2.64 1.60 0.03", "O 2.64 -1.60 0.03", "O 1.09 0.01 -2.11", "O 0.37 -0.01 1.24", "O -3.77 0.00 -0.05", "O -1.20 1.79 -0.96", "O -1.20 -1.80 -0.95", "O -1.80 -1.71 1.82", "O -1.79 1.71 1.81", "Ga -1.65 -3.09 0.34", "Ga -1.64 3.09 0.33"]}, "Bader_charges_and_volumes_in_HSE06": "Zn +1.33 e and 10.0 Å³; Ca +1.58 e and 10.4 Å³", "elastic_dipole_eV": {"HSE06": [17.6, 20.7, 17.9, 0.0, 0.5, 0.0], "DD-r²SCAN": [18.4, 22.1, 19.0, 0.0, 0.3, 0.0], "r²SCAN": [17.5, 20.5, 17.0, 0.0, 0.6, 0.0]}, "relaxation_volume_Å3": {"HSE06": 16.5, "DD-r²SCAN": 15.9, "r²SCAN": 16.2}, "relaxation_volume_with_the_Fermi_level_at_the_conduction_band_Å3": {"HSE06": 1.6, "DD-r²SCAN": 1.6, "r²SCAN": 1.7}, "slopes_of_the_formation_energy": {"meV_per_%_of_biaxial_strain": {"(0 0 1)": {"HSE06": -274, "DD-r²SCAN": -286, "r²SCAN": -274}}, "meV_per_%_of_strain_under_uniaxial_stress": {"[1 0 0]": {"HSE06": -59, "DD-r²SCAN": -60, "r²SCAN": -61}}}}], "levels": [{"transition": "(-1/-2)", "notes": ["These charges' lowest forms are different centres, on unlike sites, along unlike axes or with their parts exchanged. So this level and its shifts hold only if the defect can move from one to the other."], "above_the_valence_band_eV": {"HSE06": 1.55, "DD-r²SCAN": 2.34, "r²SCAN": 0.85}, "growth_of_its_distance_from_the_valence_band_meV_per_GPa": {"HSE06": 3, "DD-r²SCAN": 2, "r²SCAN": 6}, "growth_of_its_distance_from_the_conduction_band_meV_per_GPa": {"HSE06": 43, "DD-r²SCAN": 42, "r²SCAN": 39}}], "agreement_of_the_methods": "Each of the defect's volumes and slopes has 3 methods. Of the 10 that aren't close to zero, they agree on every sign, and their range is a median 5% of the largest size. They agree on the order of the charges' volumes.", "series_in_HSE06": {"hydrostatic_pressure": {"volume_change_%": [-1.5, 0.0, 1.5], "pressure_GPa": [2.8, 0.0, -2.63], "band_gap_eV": [4.316, 4.19, 4.065], "charge_-1": {"change_in_formation_energy_meV": [270, 0, -271], "mean_distance_from_Ca_to_its_6_nearest_O_Å": [2.236, 2.246, 2.257], "mean_distance_from_Zn_to_its_4_nearest_O_Å": [1.915, 1.924, 1.933]}, "charge_-2": {"change_in_formation_energy_meV": [280, 0, -281], "mean_distance_from_Zn_to_its_4_nearest_O_Å": [1.92, 1.93, 1.939], "mean_distance_from_Ca_to_its_6_nearest_O_Å": [2.234, 2.244, 2.255]}, "(-1/-2)_between_different_centres_above_the_valence_band_eV": [1.561, 1.55, 1.54]}, "biaxial_strain_on_(0 0 1)": {"strain_%": [-2.0, -1.0, 0.0, 1.0, 2.0], "stress_GPa": [-7.17, -3.62, 0.0, 3.62, 7.17], "volume_change_per_unit_strain": 1.39, "band_gap_eV": [4.386, 4.293, 4.19, 4.038, 3.861], "rise_of_the_valence_top_beyond_its_mean_slope_meV": [-2, -1, 0, 41, 98], "charge_-1": {"change_in_formation_energy_meV": [558, 298, 0, -366, -768], "mean_distance_from_Ca_to_its_6_nearest_O_Å": [2.225, 2.235, 2.246, 2.259, 2.272], "mean_distance_from_Zn_to_its_4_nearest_O_Å": [1.912, 1.917, 1.924, 1.933, 1.942]}, "charge_-2": {"change_in_formation_energy_meV": [532, 273, 0, -365, -770], "mean_distance_from_Zn_to_its_4_nearest_O_Å": [1.917, 1.923, 1.93, 1.937, 1.945], "mean_distance_from_Ca_to_its_6_nearest_O_Å": [2.22, 2.232, 2.244, 2.257, 2.269]}, "(-1/-2)_between_different_centres_above_the_valence_band_eV": [1.524, 1.525, 1.55, 1.551, 1.549]}, "uniaxial_stress_along_[1 0 0]": {"strain_%": [-1.0, 0.0, 1.0], "stress_GPa": [-1.6, 0.0, 1.59], "volume_change_per_unit_strain": 0.39, "band_gap_eV": [4.221, 4.19, 4.157], "charge_-1": {"change_in_formation_energy_meV": [74, 0, -82], "mean_distance_from_Ca_to_its_6_nearest_O_Å": [2.245, 2.246, 2.248], "mean_distance_from_Zn_to_its_4_nearest_O_Å": [1.923, 1.924, 1.926]}, "charge_-2": {"change_in_formation_energy_meV": [61, 0, -65], "mean_distance_from_Zn_to_its_4_nearest_O_Å": [1.929, 1.93, 1.931], "mean_distance_from_Ca_to_its_6_nearest_O_Å": [2.243, 2.244, 2.246]}, "(-1/-2)_between_different_centres_above_the_valence_band_eV": [1.538, 1.55, 1.567]}}, "run_times": ["HSE06 relaxation and search for lower states of the perfect supercell, in the DFT code (170 atoms): 29 s on one H200.", "HSE06 relaxation and search for lower states, in the DFT code, 2 runs (170 atoms): 31 to 38 s each on one H100.", "HSE06 relaxations and searches for lower states under strain of the perfect supercell, in the DFT code, 2 runs (170 atoms): 53 to 57 s each on one H200.", "HSE06 relaxations and searches for lower states under strain of the perfect supercell, in the DFT code (170 atoms): 91 s on one H100.", "HSE06 relaxations and searches for lower states under strain, in the DFT code, 2 runs (170 atoms): 192 to 256 s each on one H100.", "DD-r²SCAN relaxation and search for lower states of the perfect supercell, in the DFT code (170 atoms): 42 s on one H200.", "DD-r²SCAN relaxation and search for lower states, in the DFT code, 2 runs (170 atoms): 40 to 62 s each on one H100.", "r²SCAN relaxation and search for lower states of the perfect supercell, in the DFT code (170 atoms): 139 s on 8 vCPUs (AMD EPYC).", "r²SCAN relaxation and search for lower states, in the DFT code, 2 runs (170 atoms): 270 to 451 s each on 8 vCPUs (AMD EPYC 9755)."]}